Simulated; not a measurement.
{"property": "segregation of a dopant, solute or vacancy to a planar fault", "host": "Mo", "host_structure": "bcc", "fault": "coherent twin boundary on (1 1 2)", "guest": "Mn on a site of Mo", "series": ["Guests on sites of Mo at the coherent twin boundary on (1 1 2) in bcc Mo"], "definition": "A segregation energy is that of the cell with the guest at a site, less that with it at the reference, 9.0 Å from the fault's middle. A negative one means that the fault binds the guest. The crystal is mirrored across the boundary.", "method": "r²SCAN, with plane waves and PAW, in a fixed periodic cell of 168 sites, in which the faults lie 18 Å apart and the guest 8.9 Å from its images. The learned potential PET-MAD, which knows no charge, relaxed 15 starts, with the guest or its neighbours pushed off each site. r²SCAN relaxed every atom, from each ideal site, keeping each start's symmetry, with each grain's centre held sideways, and also the joint centre of the two twin planes. The plane waves faded out smoothly about a cutoff of 480 eV, with Gaussian smearing of 0.2 eV, and energies are taken to zero width. It was relaxed on 4×4×1 k-points, and its energy is on 7×7×2. The DFT code's search for lower electronic states ran on each final structure, on the coarser mesh, and included magnetic ones. PBEsol and RPBE repeated the main sites as single points on r²SCAN's structures, at 360 and 360 eV. The structures were scaled by 0.993 for PBEsol and 1.008 for RPBE, which brings the pure host to that functional's own volume. There is no spin–orbit coupling, and no vibration or temperature. Neighbours are listed out to 3.33 Å, or to 1.22 times the nearest one's distance if that is more.", "known_errors": "These segregation energies haven't been checked against measurements. Wider or longer cells, or denser k-meshes, moved the energies of ten substitutional solutes in nonmagnetic elemental metals by 0.005 eV (5%) on average, and at most by 0.02. Larger cells weren't tried in compounds. A search with three times the starts and no symmetry changed one of 13 cases drawn at random, none of them an interstitial, by over 0.01 eV. That was Ni in TiN, by 0.06, which can leave its site in several directions. A metal's expansion is an estimate, corrected by the finer mesh's stress and a guessed stiffness, and can differ by 0.05 Å from its relaxed structure's.", "doubts": ["Some of these results are doubtful; see the notes after them."], "segregation_energy_on_the_site_nearest_the_fault's_middle_eV": {"r2SCAN": -0.087, "PBEsol": -0.082, "RPBE": -0.077}, "agreement": "The methods agree on the sign. They span 0.01, or 12% of their mean size.", "lowest_site_near_the_fault": {"height_ang": -1.36, "segregation_energy_eV": {"r2SCAN": -0.136, "PBEsol": -0.183, "RPBE": -0.151}}, "sites": [{"height_ang": 0.0, "segregation_energy_eV": {"r2SCAN": -0.087, "PBEsol": -0.082, "RPBE": -0.077}, "r2SCAN": {"without_the_guest": {"neighbours_ang": "2 Mo at 2.729, 2 Mo at 2.762, 4 Mo at 2.767, 4 Mo at 3.171, 2 Mo at 3.186", "bader_charge_e": 0.0}, "neighbours_ang": "3 Mo at 2.749, 5 Mo at 2.778, 4 Mo at 3.123, 2 Mo at 3.178", "move_off_the_site_ang": 0.03, "bader_charge_e": 0.23, "moment_muB": 3.35, "segregation_on_the_coarser_mesh_eV": -0.073}}, {"height_ang": -1.36, "segregation_energy_eV": {"r2SCAN": -0.136, "PBEsol": -0.183, "RPBE": -0.151}, "r2SCAN": {"without_the_guest": {"neighbours_ang": "1 Mo at 2.698, 3 Mo at 2.711, 2 Mo at 2.729, 2 Mo at 2.767, 1 Mo at 3.130, 2 Mo at 3.143, 2 Mo at 3.171", "bader_charge_e": -0.02}, "neighbours_ang": "3 Mo at 2.695, 1 Mo at 2.706, 1 Mo at 2.718, 1 Mo at 2.773, 2 Mo at 2.810, 1 Mo at 3.036, 4 Mo at 3.121", "move_off_the_site_ang": 0.06, "bader_charge_e": 0.2, "moment_muB": 3.29, "segregation_on_the_coarser_mesh_eV": -0.134}}, {"height_ang": -2.61, "segregation_energy_eV": {"r2SCAN": 0.051}, "r2SCAN": {"without_the_guest": {"neighbours_ang": "2 Mo at 2.711, 1 Mo at 2.719, 2 Mo at 2.729, 2 Mo at 2.734, 1 Mo at 2.762, 4 Mo at 3.143, 1 Mo at 3.150, 1 Mo at 3.186", "bader_charge_e": 0.01}, "neighbours_ang": "3 Mo at 2.731, 1 Mo at 2.737, 3 Mo at 2.752, 1 Mo at 2.778, 4 Mo at 3.103, 1 Mo at 3.117, 1 Mo at 3.158", "move_off_the_site_ang": 0.01, "bader_charge_e": 0.25, "moment_muB": 3.3, "segregation_on_the_coarser_mesh_eV": 0.048}}, {"height_ang": -7.75, "segregation_energy_eV": {"r2SCAN": 0.01}, "r2SCAN": {"without_the_guest": {"neighbours_ang": "7 Mo at 2.728, 1 Mo at 2.735, 6 Mo at 3.150", "bader_charge_e": 0.0}, "neighbours_ang": "1 Mo at 2.739, 7 Mo at 2.747, 4 Mo at 3.113, 2 Mo at 3.116", "move_off_the_site_ang": 0.0, "bader_charge_e": 0.26, "moment_muB": 3.35, "segregation_on_the_coarser_mesh_eV": 0.005}}, {"height_ang": -9.04, "role": "the reference", "stands_at_eV": 0.0, "r2SCAN": {"without_the_guest": {"neighbours_ang": "8 Mo at 2.728, 6 Mo at 3.150", "bader_charge_e": 0.0}, "neighbours_ang": "4 Mo at 2.743, 4 Mo at 2.748, 6 Mo at 3.114", "move_off_the_site_ang": 0.0, "bader_charge_e": 0.26, "moment_muB": 3.35}}], "relaxation_volume_at_the_reference_from_the_cell's_pressure_r2SCAN_ang3": -1.7, "clean_fault_r2SCAN": {"energy_mJ_per_m2": 637, "expansion_along_the_normal_ang": 0.07, "volume_for_each_site_ang3": 15.7}, "perfect_crystal_r2SCAN": {"space_group": "Im-3m (229)", "unstrained_cell_to_which_the_indices_refer": {"a_ang": 3.151, "b_ang": 3.151, "c_ang": 3.151, "alpha": 90.0, "beta": 90.0, "gamma": 90.0}, "bulk_modulus_at_fixed_shape_and_sites_GPa": 272}, "structures_r2SCAN": {"about": "The atoms are those nearest the guest, in Å from it, with z along the fault's normal.", "cell_ang": [[0.0, -8.912, 0.0], [8.186, 4.456, 0.0], [0.0, 0.0, 36.151]], "at_a_height_of_0.0_ang": ["Mn 0.000 0.000 0.000", "Mo -2.747 0.000 0.000", "Mo -0.866 0.000 -2.609", "Mo -0.866 0.000 2.609", "Mo 0.963 -2.229 -1.349", "Mo 0.963 -2.229 1.349", "Mo 0.963 2.229 -1.349", "Mo 0.963 2.229 1.349", "Mo 2.780 0.000 0.000", "Mo -1.754 2.210 -1.339", "Mo -1.754 2.210 1.339", "Mo -1.754 -2.210 -1.339", "Mo -1.754 -2.210 1.339", "Mo 1.844 0.000 -2.589", "Mo 1.844 0.000 2.589", "Mo -3.602 0.000 -2.607", "Mo -3.602 0.000 2.607", "Mo 0.038 4.456 0.000", "Mo 0.055 -2.230 -3.894", "Mo 0.055 -2.230 3.894", "Mo 0.055 2.230 -3.894", "Mo 0.055 2.230 3.894", "Mo 3.689 -2.224 -1.358", "Mo 3.689 -2.224 1.358", "Mo 3.689 2.224 -1.358", "Mo 3.689 2.224 1.358"], "at_the_reference": ["Mn 0.000 0.000 0.000", "Mo -0.910 0.000 -2.586", "Mo 0.910 0.000 2.586", "Mo 2.745 0.000 -0.001", "Mo -2.745 0.000 0.001", "Mo -0.918 2.245 1.291", "Mo 0.918 2.245 -1.291", "Mo -0.918 -2.245 1.291", "Mo 0.918 -2.245 -1.291", "Mo -1.801 0.000 2.540", "Mo -1.800 2.202 -1.269", "Mo 1.800 2.202 1.269", "Mo 1.801 0.000 -2.540", "Mo -1.800 -2.202 -1.269", "Mo 1.800 -2.202 1.269", "Mo 3.640 0.000 2.566", "Mo -3.640 0.000 -2.566", "Mo -3.638 -2.228 1.284", "Mo 3.638 2.228 -1.284", "Mo -3.638 2.228 1.284", "Mo 3.638 -2.228 -1.284", "Mo 0.003 2.230 3.858", "Mo -0.003 2.230 -3.858", "Mo 0.000 -4.456 0.000", "Mo 0.003 -2.230 3.858", "Mo -0.003 -2.230 -3.858"]}, "notes_on_the_results": {"doubts": ["In PBEsol the largest moments at the main sites are 2.29, 2.28 and 2.06 μB, unlike r²SCAN's, so its energies are of another magnetic state."]}, "run_times": ["r²SCAN relaxation of the perfect crystal, in the DFT code (1 atoms): 13 s on 8 vCPUs (AMD EPYC).", "a search of a boundary's structures on the learned potential PET-MAD (28 atoms): 36 s on 16 vCPUs (Intel Xeon).", "r²SCAN relaxation of a fault, with single points of it and of the perfect crystal, in the DFT code, in which at least one calculation stopped for want of memory (28 atoms): 1,728 s on 16 vCPUs (AMD EPYC).", "a search of a guest's sites and forms on the learned potential PET-MAD (168 atoms): 80 s on 16 vCPUs (AMD EPYC).", "r²SCAN runs of the wide cell without a guest, in the DFT code, 2 runs (168 atoms): 150 to 1,948 s each on 16 vCPUs (AMD EPYC).", "r²SCAN relaxation and single point of a guest at one site, in the DFT code (168 atoms): 108 s on one H100.", "r²SCAN relaxation and single point of a guest at one site, in the DFT code, 2 runs (168 atoms): 2,247 to 2,986 s each on 32 vCPUs (AMD EPYC).", "r²SCAN relaxation and single point of a guest at one site, in the DFT code, 2 runs (168 atoms): 117 to 128 s each on one H200.", "PBEsol search for the perfect crystal's volume, in the DFT code (1 atoms): 5 s on 8 vCPUs (AMD EPYC).", "PBEsol single points on r²SCAN's structures, in the DFT code (168 atoms): 1,898 s on 16 vCPUs (AMD EPYC).", "PBEsol single points on r²SCAN's structures, in the DFT code, 2 runs (168 atoms): 1,019 to 1,085 s each on 32 vCPUs (AMD EPYC, Intel Xeon).", "RPBE search for the perfect crystal's volume, in the DFT code (1 atoms): 6 s on 8 vCPUs (AMD EPYC).", "RPBE single points on r²SCAN's structures, in the DFT code (168 atoms): 1,882 s on 16 vCPUs (AMD EPYC).", "RPBE single points on r²SCAN's structures, in the DFT code, 2 runs (168 atoms): 1,050 to 1,191 s each on 32 vCPUs (AMD EPYC, Intel Xeon)."]}